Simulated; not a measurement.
{"formula": "LaIrZn", "space_group": "Pnma", "property": "Bader charges", "method": {"name": "r²SCAN, with Bader's analysis of the density", "program": "our DFT code", "known_error": "In our tests on over 100 crystals, our DFT code's and VASP's mean charges of an element differed by 0.01 e in the median, and by about 0.3 e at most, in perchlorates, where our DFT code's match a calculation with all the electrons."}, "notes": ["Sites are numbered by element in the order of the structure's list, and are given only where an element's atoms differ by 0.05 e or more.", "A Bader charge is not an oxidation state: in a salt it's usually smaller, and in an alloy it also counts how the atoms share the space.", "Our own script averages the atoms' charges, and gives any maximum of the density on a bond between two like atoms of a non-metal or metalloid to those atoms.", "Electrons between the atoms, as in an electride, count as an atom's unless the density has a maximum there.", "The values leave out spin–orbit coupling."], "values": {"mean_charges_e": {"La": 1.43, "Ir": -1.54, "Zn": 0.11}, "charges_of_unlike_sites_e": {"Ir1": -1.49, "Ir2": -1.58, "Zn1": 0.15, "Zn2": 0.06}, "mean_basin_volumes_Å3": {"La": 20.7, "Ir": 26.0, "Zn": 15.4}}, "structure": {"cell": {"a": 7.38, "b": 4.076, "c": 16.532}, "sites": [["La", "4c", 0.0417, 0.25, 0.2183], ["La", "4c", 0.17, 0.25, 0.4403], ["Ir", "4c", 0.2352, 0.25, 0.0666], ["Ir", "4c", 0.2496, 0.25, 0.815], ["Zn", "4c", -0.0015, 0.25, 0.9407], ["Zn", "4c", 0.1333, 0.25, 0.6476]], "relaxed_in": "r²SCAN", "starting_structure": "a guess, made by putting other elements into another crystal's structure, and relaxing or resizing it with learned potentials"}, "ground_state": {"method": "r²SCAN", "program": "our DFT code", "energy_above_hull_meV_per_atom": 0, "magnetic_order": "none"}, "run_times": {"this_property": ["Our DFT code, r²SCAN single point with Bader charges (24 atoms, 180 k-points): 72 s on 16 vCPUs (Intel Xeon)."]}}